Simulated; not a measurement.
{"series": "Wet etching by water, helped by ethylenediamine, with 3 further water molecules: Si–SiH₃, with H or OH on the centre", "what_changes": "the number of OH groups on the centre", "about": "These values are gathered from the members' own records, and the series may have further members that aren't given here. A pair of members is compared in the methods that have both. The methods disagree on it if two put it in opposite orders, each by more than any stated margin, and it's otherwise too close to tell if one is within that margin. Signs are counted likewise. A percentage is null where the mean size is within the margin. Agreement between methods doesn't show that they're right.", "quantities": [{"quantity": "the free-energy barrier at 25 °C, in kJ/mol, as the largest rise from the separate reactants, their complex or an intermediate", "methods_and_checks": ["Each cluster is a free molecule, whose name gives the bond that breaks after a dash, or as atoms 1 and 2 of its SMILES, and one step's rate isn't a film's etch rate. The functionals' values are def2-TZVPD single points by PySCF 2.15.1, in SMD water unless another continuum is named, on B3LYP-D4's structures, which a learned potential proposed, and with B3LYP-D4's vibrations. Any CCSD(T) is Psi4 1.11's DLPNO, with MP2's correction to the basis limit and ωB97M-V's solvation. The separate reactants are the cluster alone, and the etchant with its waters, each at 1 mol/L but for water, which is pure. Every method's barrier is along the path whose top is the lowest found by ωB97M-V, though it may start from a minimum beside that path, and every method's highest free energy is on that same path, which needn't be the lowest by the other methods. These calculations missed their check against measurements. ωB97M-V's barriers are 13 kJ/mol (17%) off on average for molecules in water, and order 49 of 53 clearly different pairs rightly, but its differences are about as far off as the measured ones are large. Against films' etch rates it's 27 kJ/mol (30%) off for Si, Ge and their compounds, and 44 (54%) too low for metals' oxides. It orders only 24 of 35 clear pairs of films rightly, and wrongly makes nitride faster than silica in dilute HF, and Ge slower than Si in H₂O₂.", "Water's own path also runs in such a bath, so a barrier above water's doesn't mean that this etchant slows the step."], "members": [{"member": "SiH₃–SiH₃", "note": "Associative.", "ωB97M-V": 70.3, "PBE0-D3(BJ)": 66.5, "r²SCAN-D4": 68.9, "LC-ωPBE-D3(BJ)": 76.7, "ωB97M-V in C-PCM": 73.7}, {"member": "Si(OH)₃–SiH₃", "note": "Associative.", "ωB97M-V": 51.3, "PBE0-D3(BJ)": 57.6, "r²SCAN-D4": 50.4, "LC-ωPBE-D3(BJ)": 57.3, "ωB97M-V in C-PCM": 44.6}], "agreement": {"margin": 4.0, "all methods": {"on_each_member's_sign": {"agree": 2, "disagree": 0}, "on_each_pair's_order": {"agree": 1, "disagree": 0}}, "PBE0-D3(BJ) against ωB97M-V": {"on_each_member's_sign": {"agree": 2, "disagree": 0}, "on_each_pair's_order": {"agree": 1, "disagree": 0}, "mean_difference": 1.25, "mean_absolute_difference_as_percent_of_the_mean_size": 8.3, "mean_absolute_difference_in_changes_between_members_as_percent_of_their_mean_size": 53.2}, "r²SCAN-D4 against ωB97M-V": {"on_each_member's_sign": {"agree": 2, "disagree": 0}, "on_each_pair's_order": {"agree": 1, "disagree": 0}, "mean_difference": -1.15, "mean_absolute_difference_as_percent_of_the_mean_size": 1.9, "mean_absolute_difference_in_changes_between_members_as_percent_of_their_mean_size": 2.6}, "LC-ωPBE-D3(BJ) against ωB97M-V": {"on_each_member's_sign": {"agree": 2, "disagree": 0}, "on_each_pair's_order": {"agree": 1, "disagree": 0}, "mean_difference": 6.2, "mean_absolute_difference_as_percent_of_the_mean_size": 10.2, "mean_absolute_difference_in_changes_between_members_as_percent_of_their_mean_size": 2.1}, "ωB97M-V in C-PCM against ωB97M-V": {"on_each_member's_sign": {"agree": 2, "disagree": 0}, "on_each_pair's_order": {"agree": 1, "disagree": 0}, "mean_difference": -1.65, "mean_absolute_difference_as_percent_of_the_mean_size": 8.3, "mean_absolute_difference_in_changes_between_members_as_percent_of_their_mean_size": 53.2}}}, {"quantity": "the path's highest free energy above the separate reactants at 25 °C, in kJ/mol", "methods_and_checks": ["Each cluster is a free molecule, whose name gives the bond that breaks after a dash, or as atoms 1 and 2 of its SMILES, and one step's rate isn't a film's etch rate. The functionals' values are def2-TZVPD single points by PySCF 2.15.1, in SMD water unless another continuum is named, on B3LYP-D4's structures, which a learned potential proposed, and with B3LYP-D4's vibrations. Any CCSD(T) is Psi4 1.11's DLPNO, with MP2's correction to the basis limit and ωB97M-V's solvation. The separate reactants are the cluster alone, and the etchant with its waters, each at 1 mol/L but for water, which is pure. Every method's barrier is along the path whose top is the lowest found by ωB97M-V, though it may start from a minimum beside that path, and every method's highest free energy is on that same path, which needn't be the lowest by the other methods. These calculations missed their check against measurements. ωB97M-V's barriers are 13 kJ/mol (17%) off on average for molecules in water, and order 49 of 53 clearly different pairs rightly, but its differences are about as far off as the measured ones are large. Against films' etch rates it's 27 kJ/mol (30%) off for Si, Ge and their compounds, and 44 (54%) too low for metals' oxides. It orders only 24 of 35 clear pairs of films rightly, and wrongly makes nitride faster than silica in dilute HF, and Ge slower than Si in H₂O₂.", "Water's own path also runs in such a bath, so a barrier above water's doesn't mean that this etchant slows the step."], "members": [{"member": "SiH₃–SiH₃", "ωB97M-V": 70.3, "PBE0-D3(BJ)": 66.5, "r²SCAN-D4": 68.9, "LC-ωPBE-D3(BJ)": 76.7, "ωB97M-V in C-PCM": 73.7}, {"member": "Si(OH)₃–SiH₃", "ωB97M-V": 49.2, "PBE0-D3(BJ)": 46.2, "r²SCAN-D4": 38.0, "LC-ωPBE-D3(BJ)": 51.8, "ωB97M-V in C-PCM": 44.0}], "agreement": {"margin": 4.0, "all methods": {"on_each_member's_sign": {"agree": 2, "disagree": 0}, "on_each_pair's_order": {"agree": 1, "disagree": 0}}, "PBE0-D3(BJ) against ωB97M-V": {"on_each_member's_sign": {"agree": 2, "disagree": 0}, "on_each_pair's_order": {"agree": 1, "disagree": 0}, "mean_difference": -3.4, "mean_absolute_difference_as_percent_of_the_mean_size": 5.7, "mean_absolute_difference_in_changes_between_members_as_percent_of_their_mean_size": 3.8}, "r²SCAN-D4 against ωB97M-V": {"on_each_member's_sign": {"agree": 2, "disagree": 0}, "on_each_pair's_order": {"agree": 1, "disagree": 0}, "mean_difference": -6.3, "mean_absolute_difference_as_percent_of_the_mean_size": 10.5, "mean_absolute_difference_in_changes_between_members_as_percent_of_their_mean_size": 46.4}, "LC-ωPBE-D3(BJ) against ωB97M-V": {"on_each_member's_sign": {"agree": 2, "disagree": 0}, "on_each_pair's_order": {"agree": 1, "disagree": 0}, "mean_difference": 4.5, "mean_absolute_difference_as_percent_of_the_mean_size": 7.5, "mean_absolute_difference_in_changes_between_members_as_percent_of_their_mean_size": 18.0}, "ωB97M-V in C-PCM against ωB97M-V": {"on_each_member's_sign": {"agree": 2, "disagree": 0}, "on_each_pair's_order": {"agree": 1, "disagree": 0}, "mean_difference": -0.9, "mean_absolute_difference_as_percent_of_the_mean_size": 7.2, "mean_absolute_difference_in_changes_between_members_as_percent_of_their_mean_size": 40.8}}}]}